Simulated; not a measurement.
{"title": "Diffusion of Re through Ti₂AlN, as an interstitial", "series": ["Guests in Ti₂AlN, between the sites", "Re in conducting nitrides, between the sites"], "method": "Plane-wave PAW DFT in our DFT code, in a neutral periodic cell of the ideal crystal, of fixed size, at 0 K, with no zero-point energy or spin–orbit coupling. The learned potential PET-OMat-S 1.0 proposed starting structures, and gives none of the values. r²SCAN relaxed them with quicker settings: a 2×2×2 k-mesh, a smearing of 0.2 eV, coarser grids, larger cores for a host's late metals, and plane waves that fade out around 390 eV. r²SCAN's energies are single points at those structures, on a 6×6×5 mesh (interpolated from a coarser one) with that cutoff at 510 eV and a search for lower electronic and magnetic states, and are extrapolated from a smearing of 0.1 eV to none. PBEsol, RPBE and optB86b-vdW gave single points on the coarse mesh, with spin only where r²SCAN has moments and with those structures stretched to each one's own lattice, and take r²SCAN's correction for the mesh.", "search": "Since a low form had been set aside, a wider search let a displaced atom go about 5.9 Å from the guest, in place of 4.7. That one is kept, and with the quicker settings its highest saddle lay 0.20 eV lower in r²SCAN. In it the potential found 24 forms and tried 83 paths between them. Over all the searches, r²SCAN made 35 relaxations, screened the saddles that could matter by single points, and made 33 climbing-image elastic bands, from bent starts. No saddle's vibrations were calculated. The search lets the guest push out a host atom that stays near, but adds no other defect to the ideal crystal. This is diffusion through the perfect lattice, while in a real film grain boundaries are often much faster.", "definitions": "The migration barrier is the highest saddle of the lowest path found on which the guest can travel without end, over the defect's lowest form. The highest saddle over the guest's own element is the solution energy plus the barrier. The guest comes from hexagonal close-packed Re. A relaxation volume is by how much the defect would swell the crystal at a fixed shape (which the bulk modulus also assumes), and directions are on the conventional cell's three axes.", "known_errors": "Interstitials' barriers in compounds haven't been checked against measurements. In tests, a final mesh 1.6 times as dense moved 9 barriers by 0.01 eV on average (0.4% of their size, and 0.03 eV at most), and 21 vacancies' formation energies by 0.03 eV on average (1.4% of their size, and 0.13 eV at most). Cells of twice the size moved 14 barriers by 0.09 eV on average (3.0% of their size, and 0.39 eV at most), and 12 vacancies' formation energies by 0.07 eV on average (2.3% of their size, and 0.29 eV at most). VASP in our DFT code's place moved 7 barriers by 0.01 eV on average (0.3% of their size, and 0.02 eV at most), and 4 vacancies' formation energies by 0.01 eV on average (0.3% of their size, and 0.02 eV at most). The search can miss a lower path or form. Of 53 routes that a test searched again, twice as hard and with other potentials, 4 ended with a saddle or a resting form over 0.1 eV lower, and 2 with one that much higher, by up to 23% of the barrier. ", "host": {"name": "Ti₂AlN", "structure": "layered MAX phase", "space_group": "P6_3/mmc (194)", "r²SCAN lattice constants, Å": [2.977, 2.977, 13.621], "r²SCAN bulk modulus, GPa": 167, "supercell": "128 sites, at least 11.91 Å from their images", "formation energy, eV per atom": {"r²SCAN": -1.3, "PBEsol": -1.29, "RPBE": -1.07, "optB86b-vdW": -1.28}, "r²SCAN mean Bader charges, e": {"Ti": 1.36, "Al": -0.84, "N": -1.88}}, "values": {"migration barrier, eV": {"r²SCAN": 0.65, "PBEsol": 0.71, "RPBE": 0.69, "optB86b-vdW": 0.69}, "solution energy, eV": {"r²SCAN": 2.66, "PBEsol": 2.92, "RPBE": 2.69, "optB86b-vdW": 2.73}, "highest saddle over the guest's own element, eV": {"r²SCAN": 3.31, "PBEsol": 3.64, "RPBE": 3.38, "optB86b-vdW": 3.42}, "directions": "That barrier is for travel within the (0 0 1) plane or any equivalent. No way in all three dimensions was established.", "agreement": "r²SCAN, PBEsol, RPBE and optB86b-vdW put the migration barrier from 0.65 to 0.71 eV, a spread of 9% of r²SCAN's value."}, "rates": {"about": "Each is log₁₀ of a rate in s⁻¹, as ν exp(−E/kT) with that functional's energy. ν is 3.1 THz, the frequency in a sine-shaped well of the limiting hop's r²SCAN height, length and mass. That leaves out the entropy and the number of equivalent hops, which can add two or more decades, and an error of 0.1 eV is 0.75 decades at 400 °C.", "one interstitial's passages over the highest saddle": {"100 °C": {"r²SCAN": 3.7, "PBEsol": 2.9, "RPBE": 3.2, "optB86b-vdW": 3.2}, "400 °C": {"r²SCAN": 7.6, "PBEsol": 7.2, "RPBE": 7.3, "optB86b-vdW": 7.3}, "800 °C": {"r²SCAN": 9.4, "PBEsol": 9.1, "RPBE": 9.3, "optB86b-vdW": 9.3}}}, "the lowest form, in r²SCAN": {"form": "The guest lies off the sites, 0.92 Å from the nearest. Empty or shared site: Al (0.9 Å from the guest). An atom of Al (2.3 Å from the guest) lies off the sites, 2.33 Å from an atom of Al.", "guest's nearest atoms' distances, Å": {"Al": [2.33, 2.43, 2.56, 2.76], "Ti": [2.59, 2.59, 2.76, 2.77]}, "guest's moment, μB": 0.0, "relaxation volume, Å³": 13.1, "atoms around the guest (x y z from it, Å)": "Al 2.27 -0.52 0.00; Al -2.41 0.32 0.00; Al -0.64 -2.48 0.00; Ti -0.63 1.12 2.25; Ti -0.63 1.12 -2.25; Al -0.56 2.70 0.00; Ti 0.87 -1.46 2.18; Ti 0.87 -1.46 -2.19; Ti -2.07 -1.43 2.21; Ti -2.07 -1.43 -2.21; Ti 2.36 1.11 2.20; Ti 2.36 1.11 -2.20"}, "the highest saddle, in r²SCAN": {"on a hop in which": "an atom of Al moves 2.48 Å, an atom of Al moves 1.7 Å and an atom of Al moves 1.69 Å", "guest's nearest atoms' distances, Å": {"Ti": [2.76, 2.76, 2.8, 2.8, 2.82, 2.82], "Al": [2.79, 2.8, 2.86, 2.9, 2.99, 3.28]}, "guest's moment, μB": 0.0, "relaxation volume, Å³": 10.8, "atoms around the guest (x y z from it, Å)": "Ti -1.38 0.86 -2.23; Ti -1.38 0.86 2.23; Al -2.79 -0.01 0.00; Ti 0.08 -1.69 -2.23; Al 0.98 2.62 0.00; Ti 0.08 -1.69 2.23; Ti 1.53 0.85 -2.21; Ti 1.53 0.85 2.21; Al -1.37 -2.51 0.00; Al 1.57 -2.44 0.00; Al -1.57 2.55 0.00; Al 2.96 1.41 0.00"}, "path": {"about": "Energies here are r²SCAN's with the quicker settings, over form A, which is the lowest with the final ones. These hops can be repeated without end, and each round advances the guest by 2.58 Å along [1 2 0] on average.", "forms": {"A": {"energy, eV": 0.0, "form": "The guest lies off the sites, 0.92 Å from the nearest. Empty or shared site: Al (0.9 Å from the guest). An atom of Al (2.3 Å from the guest) lies off the sites, 2.33 Å from an atom of Al."}, "B": {"energy, eV": 0.18, "form": "The guest is on a site of Al, 0.09 Å from its centre. Empty or shared site: Al (5.9 Å from the guest). An atom of Al (4.7 Å from the guest) lies off the sites, 2.33 Å from an atom of Al. An atom of Al (5.0 Å from the guest) lies off the sites, 2.34 Å from an atom of Al."}, "C": {"energy, eV": 0.04, "form": "The guest is on a site of Al, 0.68 Å from its centre. Empty or shared site: Al (3.6 Å from the guest). An atom of Al (2.4 Å from the guest) lies off the sites, 2.35 Å from an atom of Al. An atom of Al (4.7 Å from the guest) lies off the sites, 2.35 Å from an atom of Al."}}, "hops": [{"from": "A", "to": "B", "in which": "an atom of Al moves 2.48 Å, an atom of Al moves 1.7 Å and an atom of Al moves 1.69 Å", "top, eV": 0.65}, {"from": "B", "to": "C", "in which": "an atom of Al moves 0.89 Å", "top, eV": 0.18}, {"from": "C", "to": "A", "in which": "an atom of Al moves 1.22 Å", "top, eV": 0.06}, {"from": "A", "to": "A", "in which": "an atom of Al moves 1.37 Å, an atom of Al moves 1.37 Å and the guest moves 1.21 Å", "top, eV": 0.48}, {"from": "A", "to": "A", "in which": "the guest moves 1.35 Å", "top, eV": 0.4}]}, "run_times": ["r²SCAN relaxation of the perfect supercell, in our DFT code (128 atoms): 70 s on 16 vCPUs (AMD EPYC).", "r²SCAN single points at the full cutoff, on the fine mesh with a search for lower electronic states, and on the coarse mesh, in our DFT code (128 atoms): 373 s on 32 vCPUs (AMD EPYC).", "single points in PBEsol, RPBE, optB86b-vdW, in our DFT code (128 atoms): 147 s on 8 vCPUs (AMD EPYC).", "relaxations of a reference crystal or molecule in each functional, in our DFT code, 10 runs (1 to 8 atoms): 6 to 39 s each on 8 vCPUs (AMD EPYC, Intel Xeon).", "a search for forms and paths with the learned potential PET-OMat-S 1.0, which only proposes structures, 2 runs (129 atoms): 1,429 to 1,784 s each on 8 vCPUs (AMD EPYC).", "a stretch of the search for the lowest path, which is many r²SCAN relaxations and elastic bands, in our DFT code, 2 runs (129 atoms): 482 to 910 s each on one H100.", "r²SCAN single points at the full cutoff, on the fine mesh with a search for lower electronic states, and on the coarse mesh, in our DFT code, 5 runs (129 atoms): 39 to 51 s each on one H100.", "single points in PBEsol, RPBE, optB86b-vdW, in our DFT code (129 atoms): 38 s on one H100."]}